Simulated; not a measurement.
{"material": "P4/mmm Sr₂Nb₅O₉(001) on C2/m Ga₂O₃(100)", "family": "metals on semiconductors and insulators", "design": {"substrate": "Ga2O3", "film": "Sr2Nb5O9", "fit": 1}, "method": "One abrupt interface between two stoichiometric slabs in vacuum, at 0 K, with the film strained to the substrate. Indices are on the axes of each space group's standard setting. Each crystal was relaxed beforehand in r²SCAN+rVV10 in VASP. The learned potential PET-MAD ranked its faces and endings, and with D3 chose the arrangement, and but for magnetic metals and some other magnets set the film's thinning and inner displacements and each slab's far face, which DFT holds as they are. r²SCAN+rVV10 in our DFT code (PAW, 480 eV, dipole correction) relaxed up to 6 Å on each side of the interface, and the same atoms of each slab alone, for up to three pairs of endings. The values are those of the pair with the highest work of separation less the cost of its two cuts, which is the potential's less what the bare slabs gain in DFT. Band edges are those of the unstrained bulk crystals in HSE06, plus any spin–orbit shift from r²SCAN in VASP, lined up by the atoms' potentials in each slab's middle, and followed to the interface along any field there.", "check_against_measurements": {"summary": "The barriers were compared with published measurements on 249 pairs, whatever face was measured and with a pair's two barriers related by its measured gap, and were 0.45 eV off for electrons and 0.53 for holes (root mean square), with the largest misses on wide gaps. Their differences between two substrates under one metal beat predicting none, though for electrons only narrowly without the gaps of over 5 eV, but those between two metals on one substrate didn't: they were 0.44 eV off against 0.38, though 70% of those measured at 0.2 eV or more had the right sign. The works were compared with those of 62 pairs, mostly from liquid drops on ceramics or glass and then raised by 28% (the median by which the solid metals' calculated surface energies exceed their liquids' measured surface tensions), and were 0.76 J/m² too high on average, most of all on nitrides, SiC and diamond, and their differences were worse than predicting none (1.04 against 0.54 J/m²). The dipole is unchecked. Where two metals' barriers were calculated to differ by 0.65 eV or more, the measured difference was typically a third of that, so a ranking of metals is the calculation's, and may not hold in real contacts. The 25 electron barriers that were calculated at 0.6 eV or less, with 1.5 eV or more for holes, were 0.5 eV too low on average. About a fifth of the library was added after this comparison: most of its magnets, ordered alloys and semimetals, every crystal of over 24 atoms, and those with Pr, Nd or a noble gas. Eleven electron barriers with those metals, seven of them Cr's, were then 0.77 eV off, or 0.43 without Cr on BN, which was 2.2 eV too low. Three more were stopped unfinished.", "properties": {"electron barrier": {"bar": "missed, with an error in a change of substrate of 0.63 eV, against a bar of 0.40 and 1.31 for predicting no change", "least_change_taken_as_resolved": "0.65 eV"}, "hole barrier": {"bar": "missed, with an error in a change of substrate of 0.80 eV, against a bar of 0.40 and 1.71 for predicting no change", "least_change_taken_as_resolved": "0.8 eV"}}, "failed": {"a barrier's change between two metals on one substrate": "an error of 0.44 eV, against a bar of 0.40 and 0.38 for predicting no change", "work of separation": "an error in a change of 1.04 J/m², against a bar of 0.45 and 0.54 for predicting no change"}}, "known_limit": "Against measurements of liquid metals on crystals with a gap, this method's works of separation did worse than predicting no change. They are those of ideal, clean faces, and can be many times the measured ones, above all on diamond, SiC and nitrides. Our DFT code often warns that a k-mesh, which is shifted off Γ, lacks the crystal's symmetry. For 107 bulk crystals with that warning, the HSE06 gaps were within 0.1 eV of VASP's. Its effect on the slabs is untested.", "warnings": ["Nothing tests how far the two crystals would react in time, or whether this interface could be grown. Other faces, endings or oxygen contents can give very different values."], "caution": "Some of these results are doubtful; see the notes after them.", "substrate": {"formula": "Ga2O3", "space_group": "C2/m", "lattice_lengths_A": [12.235, 3.04, 5.807], "face": "(100)", "cells_in_the_ending": 1, "outer_planes_before_relaxing": "GaO₂, Ga at 1.0 Å, O₂ at 2.1 Å", "on_the_relaxed_bare_face": "each element's outermost atom lies at a depth of 0.0 Å for O and 0.3 Å for Ga", "hse06_gap_eV": 4.17, "r2scan_rvv10_gap_without_spin_orbit_coupling_eV": 2.97, "spin_orbit_coupling_included": true, "bare_ionisation_energy_eV": 8.14, "bare_electron_affinity_eV": 3.97}, "film": {"formula": "Sr2Nb5O9", "space_group": "P4/mmm", "lattice_lengths_A": [4.14, 4.14, 12.001], "face": "(001)", "cells_in_the_ending": 1, "outer_planes_before_relaxing": "NbO₂, Nb₂O at 2.1 Å", "on_the_relaxed_bare_face": "each element's outermost atom lies at a depth of 0.0 Å for O, 0.1 Å for Nb and 5.9 Å for Sr", "note": "The lattice lengths are the unstrained crystal's, and the bare levels the strained film's.", "bare_work_function_eV": 3.1}, "fit": "2 cells of Sr₂Nb₅O₉(001) on 2 of Ga₂O₃(100), with [1-10] along [001], in 35.3 Å² and 112 atoms; the film is strained by +3.8% and −0.8% in the plane and −0.7% along its normal", "values": {"electron_barrier_eV": 0.16, "hole_barrier_eV": 4.0, "work_of_separation_J_per_m2": 1.57, "shortest_distance_across_A": 2.12, "interface_dipole_eV": -1.04}, "standard_errors": {"electron_barrier_eV": 0.2, "hole_barrier_eV": 0.2, "interface_dipole_eV": 0.2}, "definitions": {"electron_barrier_eV": "The substrate's conduction edge less the Fermi level.", "hole_barrier_eV": "The Fermi level less the substrate's valence edge.", "work_of_separation_J_per_m2": "The energy to part the interface into two relaxed slabs, with the film still strained.", "shortest_distance_across_A": "The shortest distance between an atom of the substrate and one of the film.", "interface_dipole_eV": "How far joining raises the film's levels against the substrate's, from where a common vacuum level puts them.", "standard_errors": "Rough allowances for tied endings, a field in a slab, charge in r²SCAN's bands or a semimetal's gap on the k-mesh. They aren't statistical, and leave out the method's own error."}, "search": ["the learned potential PET-MAD, with D3's dispersion, relaxed 32 placings of 2 pairs of endings, and has a work of separation of 1.76 J/m² for this one", "Ga₂O₃ ends, before relaxing and in one cell of its face, in GaO₂, Ga at 1.0 Å, O₂ at 2.1 Å", "Sr₂Nb₅O₉ ends, before relaxing and in one cell of its face, in NbO₂, Nb₂O at 2.1 Å"], "other_endings": ["in the same DFT with Sr₂Nb₅O₉ ending in SrO, NbO₂ at 2.0 Å, which ranks 0.53 J/m² behind: electron barrier −0.14 eV, hole barrier 4.31 eV, dipole −2.66 eV and work of separation 1.04 J/m², with a bare work function of 1.16 eV for Sr₂Nb₅O₉ and O–Ga nearest across (its joined cell's furthest atom, of Sr, moved 0.52 Å; less sure, for charge in r²SCAN's own bands and a negative barrier)"], "bonding": "shortest distance across 2.12 Å (O–Ga, the film's atom first); contacts within 1.17 times their covalent radii and 0.7 Å of both atoms' shortest: O–Ga 5.7 per nm² at 2.12 Å, Nb–O 5.7 per nm² at 2.19 Å", "structure": {"cell_A": [[0.0, 5.807, 0.0], [-6.079, 0.0, 0.0], [0.0, 0.0, 48.0]], "symbols": "O O Ga Ga O O Ga Ga O O O O Ga Ga O O Ga Ga O O O O Ga Ga O O Ga Ga O O O O Ga Ga O O Ga Ga O O O O Ga Ga O O Ga Ga O O O O Ga Ga O O Ga Ga O O O O Ga Ga O O Ga Ga O O O O Ga Ga O O Ga Ga O O Sr O Nb O O O Sr O O Nb Nb Nb O Nb O O Sr O Nb O O O Sr O O Nb Nb Nb O Nb O O", "substrate_atoms": 80, "positions_from_the_learned_potential_A": [[-1.52, 1.22, 7.0], [-1.52, 4.52, 7.02], [-3.04, 5.78, 7.28], [-1.52, 2.87, 7.88], [-3.04, 2.85, 8.94], [-3.04, 5.8, 9.17], [-1.52, 5.77, 10.18], [-0.0, 2.96, 10.89], [-1.52, 4.15, 11.02], [-1.52, 1.57, 11.09], [-3.04, 2.75, 12.91], [-0.0, 0.14, 13.0], [-1.52, 1.35, 13.08], [-3.04, 4.34, 13.89], [-1.52, 4.3, 14.92], [-1.52, 1.48, 15.01], [-3.04, 1.44, 16.05], [-1.52, 4.43, 16.86], [-3.04, 5.64, 16.93], [-3.04, 3.03, 17.02], [-1.52, 4.21, 18.85], [-1.52, 1.6, 18.94], [-3.04, 2.81, 19.02], [-1.52, 5.8, 19.83], [-3.04, 5.76, 20.87], [-3.04, 2.94, 20.95], [-1.52, 2.9, 21.99], [-0.0, 0.08, 22.8], [-1.52, 1.29, 22.88], [-1.52, 4.49, 22.96], [-3.04, 5.66, 24.81], [-0.0, 3.08, 24.91], [-1.52, 4.27, 24.94], [-3.04, 1.46, 25.73], [-1.52, 1.43, 26.78], [-1.52, 4.38, 26.92], [-3.04, 4.46, 27.93], [-1.52, 1.45, 28.68], [-3.04, 2.83, 28.93], [-3.04, 0.25, 28.83], [-4.56, 1.22, 7.0], [-4.56, 4.52, 7.02], [-0.0, 5.78, 7.28], [-4.56, 2.87, 7.88], [-0.0, 2.85, 8.94], [-0.0, 5.8, 9.17], [-4.56, 5.77, 10.18], [-3.04, 2.96, 10.89], [-4.56, 4.15, 11.02], [-4.56, 1.57, 11.09], [-6.08, 2.75, 12.91], [-3.04, 0.14, 13.0], [-4.56, 1.35, 13.08], [-6.08, 4.34, 13.89], [-4.56, 4.3, 14.92], [-4.56, 1.48, 15.01], [-6.08, 1.44, 16.05], [-4.56, 4.43, 16.86], [-6.08, 5.64, 16.93], [-6.08, 3.03, 17.02], [-4.56, 4.21, 18.85], [-4.56, 1.6, 18.94], [-6.08, 2.81, 19.02], [-4.56, 5.8, 19.83], [-6.08, 5.76, 20.87], [-6.08, 2.94, 20.95], [-4.56, 2.9, 21.99], [-3.04, 0.08, 22.8], [-4.56, 1.29, 22.88], [-4.56, 4.49, 22.96], [-0.0, 5.66, 24.81], [-3.04, 3.07, 24.89], [-4.56, 4.27, 24.94], [-6.08, 1.45, 25.73], [-4.56, 1.43, 26.78], [-4.56, 4.38, 26.92], [-6.08, 4.26, 27.92], [-4.56, 1.45, 28.67], [-6.08, 2.65, 28.81], [-6.08, 0.07, 28.93], [-2.82, 0.09, 40.65], [-0.15, 5.74, 41.0], [-6.0, 0.05, 39.08], [-1.45, 1.52, 39.08], [-1.49, 4.37, 39.07], [-0.04, 5.8, 37.14], [-2.99, 0.01, 36.9], [-1.52, 1.46, 35.21], [-1.52, 4.35, 35.25], [-0.0, 0.01, 35.05], [-1.5, 1.44, 33.05], [-1.5, 4.38, 33.1], [-3.04, 0.01, 33.16], [-6.08, 5.76, 31.12], [-1.52, 1.46, 30.97], [-1.52, 4.36, 31.04], [-5.86, 2.99, 40.65], [-3.19, 2.84, 41.0], [-2.96, 2.95, 39.08], [-4.49, 4.43, 39.08], [-4.53, 1.46, 39.07], [-3.08, 2.9, 37.14], [-6.03, 2.91, 36.9], [-4.56, 4.36, 35.25], [-4.56, 1.45, 35.21], [-3.04, 2.9, 35.05], [-4.57, 4.37, 33.1], [-4.57, 1.45, 33.05], [-6.08, 2.9, 33.15], [-3.04, 2.96, 31.11], [-4.56, 4.36, 31.04], [-4.56, 1.46, 30.97]], "relaxed_positions_A": [[-1.52, 1.22, 7.0], [-1.52, 4.52, 7.02], [-3.04, 5.78, 7.28], [-1.52, 2.87, 7.88], [-3.04, 2.85, 8.94], [-3.04, 5.8, 9.17], [-1.52, 5.77, 10.18], [-0.0, 2.96, 10.89], [-1.52, 4.15, 11.02], [-1.52, 1.57, 11.09], [-3.04, 2.75, 12.91], [0.0, 0.14, 13.0], [-1.52, 1.35, 13.08], [-3.04, 4.34, 13.89], [-1.52, 4.3, 14.92], [-1.52, 1.48, 15.01], [-3.04, 1.44, 16.05], [-1.52, 4.43, 16.86], [-3.04, 5.64, 16.93], [-3.04, 3.03, 17.02], [-1.52, 4.21, 18.85], [-1.52, 1.6, 18.94], [-3.04, 2.81, 19.02], [-1.52, 5.8, 19.83], [-3.04, 5.76, 20.87], [-3.04, 2.94, 20.95], [-1.52, 2.9, 21.99], [0.0, 0.08, 22.8], [-1.52, 1.29, 22.88], [-1.52, 4.49, 22.96], [-3.04, 5.66, 24.79], [0.0, 3.06, 24.87], [-1.52, 4.26, 24.95], [-3.04, 1.45, 25.75], [-1.52, 1.43, 26.78], [-1.52, 4.38, 26.88], [-3.04, 4.45, 27.91], [-1.52, 1.45, 28.72], [-3.04, 2.83, 28.87], [-3.04, 0.25, 28.78], [-4.56, 1.22, 7.0], [-4.56, 4.52, 7.02], [-0.0, 5.78, 7.28], [-4.56, 2.87, 7.88], [-0.0, 2.85, 8.94], [-0.0, 5.8, 9.17], [-4.56, 5.77, 10.18], [-3.04, 2.96, 10.89], [-4.56, 4.15, 11.02], [-4.56, 1.57, 11.09], [-6.08, 2.75, 12.91], [-3.04, 0.14, 13.0], [-4.56, 1.35, 13.08], [-6.08, 4.34, 13.89], [-4.56, 4.3, 14.92], [-4.56, 1.48, 15.01], [-6.08, 1.44, 16.05], [-4.56, 4.43, 16.86], [-6.08, 5.64, 16.93], [-6.08, 3.03, 17.02], [-4.56, 4.21, 18.85], [-4.56, 1.6, 18.94], [-6.08, 2.81, 19.02], [-4.56, 5.8, 19.83], [-6.08, 5.76, 20.87], [-6.08, 2.94, 20.95], [-4.56, 2.9, 21.99], [-3.04, 0.08, 22.8], [-4.56, 1.29, 22.88], [-4.56, 4.49, 22.96], [0.0, 5.66, 24.79], [-3.04, 3.06, 24.86], [-4.56, 4.26, 24.95], [-6.08, 1.45, 25.75], [-4.56, 1.43, 26.78], [-4.56, 4.38, 26.88], [-6.08, 4.27, 27.9], [-4.56, 1.45, 28.72], [-6.08, 2.66, 28.76], [-6.08, 0.08, 28.88], [-2.83, 0.09, 40.56], [-0.16, 5.75, 40.91], [-6.01, 0.05, 38.98], [-1.45, 1.53, 38.99], [-1.49, 4.37, 38.97], [-0.04, 5.8, 37.05], [-2.99, 0.01, 36.81], [-1.52, 1.46, 35.11], [-1.52, 4.35, 35.16], [-0.0, 0.01, 34.96], [-1.52, 1.45, 32.95], [-1.52, 4.36, 33.02], [-3.04, 0.01, 33.05], [-6.08, 5.74, 31.06], [-1.52, 1.46, 30.84], [-1.52, 4.36, 30.97], [-5.87, 2.99, 40.56], [-3.2, 2.84, 40.91], [-2.97, 2.95, 38.98], [-4.49, 4.43, 38.99], [-4.53, 1.46, 38.97], [-3.08, 2.9, 37.05], [-6.03, 2.91, 36.81], [-4.56, 4.36, 35.16], [-4.56, 1.45, 35.11], [-3.04, 2.9, 34.96], [-4.56, 4.36, 33.02], [-4.56, 1.46, 32.95], [-6.08, 2.9, 33.05], [-3.04, 2.97, 31.05], [-4.56, 4.36, 30.97], [-4.56, 1.46, 30.84]], "largest_force_eV_per_A": 0.039}, "notes_on_the_results": {"warnings": ["The Fermi level has reached r²SCAN's own conduction band, whose carriers hold it back, so the barriers are less sure. The edges are read just behind the relaxed atoms."]}, "run_times": ["structure search with the learned potential PET-MAD and D3 (112 atoms): 271 s on 16 vCPUs (AMD EPYC).", "r²SCAN+rVV10 potentials and edges of a bulk crystal in our DFT code (10 atoms): 6 s on 16 vCPUs (AMD EPYC).", "HSE06 band edges of a bulk crystal in our DFT code (10 atoms): 10 s on 16 vCPUs (AMD EPYC).", "r²SCAN+rVV10 relaxation of a slab in our DFT code, 5 runs (32 to 112 atoms): 53 to 742 s each on 16 vCPUs (AMD EPYC, Intel Xeon).", "r²SCAN+rVV10 single point of a slab in our DFT code, 5 runs (32 to 112 atoms): 25 to 284 s each on 16 vCPUs (AMD EPYC, Intel Xeon)."]}